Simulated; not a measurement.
{"what": "One H atom of 5 eV hits amorphous SiO₂ with 1.4 free OH per nm², along the normal, as an ion from a plasma would", "aimed_at": "a point 0.1 Å from the highest Si atom", "series": "Other records change one of the energy, the projectile, the angle, the aim and the surface.", "method": "Born–Oppenheimer dynamics on r²SCAN forces from plane-wave PAW DFT in VASP, at a cutoff of 400 eV, with the PAW files O_GW_new, Si_GW and H_GW, the Γ point, Gaussian smearing of 0.08 eV and no dipole correction. Our script moved the atoms by velocity Verlet, with a varying time step. The slab was relaxed in r²SCAN, to forces of 0.12 eV/Å, and starts at rest, with no thermal or zero-point motion. The H arrives as a neutral atom with 5 eV far from the surface, and stands for an ion that has been neutralised on its way in. It starts spin-polarised, and the total spin is free to change. The atoms at the slab's back are on weak springs, with friction and a mass of at least 16 daltons, so that they take up the shock as a deep solid would. Atoms over 6.8 Å to the side of the first contact have a weaker friction, which takes up what would have spread sideways, unless the projectile has touched them or they're off their sites. Spin-polarised states are tried as atoms come loose. They're also tried every 70 steps while a bond is broken. If a trial's state is lower, and the atom or group that gains the moment is loose, that gets the difference back as motion, having been pulled back by too high a state. Otherwise the difference is lost. Whatever comes clear of the slab is taken out of the cell, and its energy is corrected for the rest of its way by calculating it and the slab apart. The run ends 60 fs after the last atom had 1 eV or was on its way out, or at a limit of time or steps. It goes on for up to 510 fs after the hardest collision while a halogen, or a projectile heavier than He, is driven in and most of the energy is potential, since it may then rebound. If a bond has changed, an atom other than H is over 2 Å from its place, or the slab has gained or lost an atom, it's then relaxed with its back held, which is a sudden quench.", "surface": "The slab was cut from a glass that the learned potential PET-MAD-S 1.6 quenched from the melt, and that r²SCAN+rVV10 relaxed to zero stress. Its lower part is held, and the cut bonds there are capped with H or OH. That potential chose which silanols to condense, and annealed the top, and r²SCAN+rVV10 then chose among several forms. This is one patch of 1.5 nm² of one glass, whose sites differ from each other and from other patches'. It has strained small rings, and hollows about 5 Å deep. Its two silanols are a vicinal pair, with no hydrogen bond. One top Si is strongly flattened, and may be unusually reactive. For this impact it was repeated sideways, to 2 times the area. The cell is Si₅₈O₁₁₆H₁₆, over 290 Å², and 10.0 Å thick. Here only 38 atoms count as its back, and the rest are free.", "known_errors": "This is one trajectory, and no yield or mean. The first collision changes smoothly with the aim and the energy, but what leaves and what damage stays can change wholly with a shift of a few tenths of an Å, as a real surface's vibrations would bring. The surface is undamaged, where one under a plasma is soon disordered. The electrons stay in their ground state, so an ion's neutralisation energy and any heating of the electrons are left out. Along the part of its path that lies no more than 1 Å outside the slab, Lindhard and Scharff's formula puts the projectile's loss to them at 0.2 eV (4% of its energy), which is only a rough guide for so slow an atom, and ignores the slab's gap, which should lessen it. The usual cells' sizes and frictions were tested with the learned potential NEP89 and a ZBL repulsion, on 780 impacts of Ar at 25 to 75 eV on 13 surfaces, against cells of about 800 to 1,500 atoms, which for the amorphous ones were wider but no deeper. The projectile's fate was the same in 97%, and the energy that it kept differed by a mean 0.4% of the impact's. Where either cell lost an atom off its top, both lost as many in about 70%. The counts of broken bonds differed by 28% of their mean. This sort of impact hasn't been checked against measurements.", "depths": "Depths count down from the host's top, which is the highest atom of its own elements in the slab at rest, outside any loose molecule, and are negative above that. Bonds are judged by distance.", "first_atoms_near_the_line_of_flight_in_r²SCAN": [{"atom": "O", "depth_Å": 0.0, "off_the_line_by_Å": 1.28, "bonded_to": "1 Si and 1 H", "its_shortest_bond_Å": 0.97, "Bader_charge_e": -1.51}, {"atom": "H", "depth_Å": -0.15, "off_the_line_by_Å": 1.96, "bonded_to": "1 O", "its_shortest_bond_Å": 0.97, "Bader_charge_e": 0.72}, {"atom": "Si", "depth_Å": 0.97, "off_the_line_by_Å": 0.1, "bonded_to": "4 O", "its_shortest_bond_Å": 1.62, "Bader_charge_e": 3.21}, {"atom": "O", "depth_Å": 0.55, "off_the_line_by_Å": 1.53, "bonded_to": "2 Si", "its_shortest_bond_Å": 1.66, "Bader_charge_e": -1.6}], "outcome_in_r²SCAN": "The H is reflected, and keeps 4.40 eV (88.0% of its energy). Nothing else leaves within 79 fs. No bond is left broken or new.", "the_trajectory_in_r²SCAN": {"fs": 79, "steps": 98, "the_projectile's_greatest_depth_Å": -0.14, "its_closest_approaches_Å": {"H": 2.03, "O": 1.41, "Si": 1.13}, "what_came_clear": [{"what": "H", "through": "the top", "clear_after_fs": 18, "kinetic_energy_far_away_eV": 4.4, "degrees_from_the_normal": 32, "turned_by_degrees": 148, "cost_of_the_rest_of_its_way_when_taken_out_eV": 0.03}], "greatest_kinetic_energy_of_one_of_the_slab's_atoms_eV": {"O": {"in_the_trajectory": 0.21, "from_a_head-on_collision_of_two_free_atoms": 1.12}, "Si": {"in_the_trajectory": 0.22, "from_a_head-on_collision_of_two_free_atoms": 0.67}, "H": {"in_the_trajectory": 0.03, "from_a_head-on_collision_of_two_free_atoms": 5.0}}, "where_the_energy_is_at_the_end_eV": {"the_motion_of_all_that_left": 4.4, "the_motion_of_all_that_stayed": 0.35, "potential_energy": 0.23, "taken_up_by_friction": 0.01, "lost_in_changes_of_electronic_state": 0.0, "lost_by_the_total's_error": 0.0}, "some_steps": {"columns": ["fs", "the projectile's depth, Å", "its kinetic energy, eV", "its nearest atom, Å", "the slab's kinetic energy, eV", "the potential energy, eV"], "rows": [[0.3, -2.51, 5.02, "O 2.82", 0.0, -0.02], [2.3, -1.88, 4.98, "O 2.28", 0.0, 0.01], [4.4, -1.26, 4.72, "O 1.80", 0.0, 0.27], [6.6, -0.63, 3.75, "O 1.46", 0.02, 1.21], [9.4, -0.14, 0.42, "Si 1.13", 0.2, 4.4], [10.3, -0.19, 1.42, "Si 1.21", 0.33, 3.23], [13.0, -0.73, 4.04, "Si 1.85", 0.42, 0.53], [15.2, -1.26, 4.38, "O 2.40", 0.3, 0.32], [17.3, -1.8, 4.43, "O 2.91", 0.21, 0.36], [57.9, null, null, null, 0.27, 0.32]]}}, "the_hardest_collision": {"about": "The step with the greatest force on the projectile, before anything had left. Its potential energy counts from the slab at rest and the projectile far away, and is a single point in each method on r²SCAN's structures.", "fs": 9.4, "depth_Å": -0.14, "nearest_atom": "Si", "distance_Å": 1.13, "r²SCAN_force_eV_per_Å": 16.8, "the_projectile's_kinetic_energy_eV": 0.42, "potential_energy_eV": {"r²SCAN": 4.4, "r²SCAN+rVV10": 4.38, "PBEsol": 4.21, "RPBE": 4.56}, "the_methods'_spread": "0.35 eV, which is 7% of the impact's energy"}, "starting_structure": {"about": "36 atoms at and beneath the first contact, relaxed in r²SCAN. All places are in Cartesian Å, with x and y from the aim, and z from the host's top. The line of flight crosses x = y = 0 at z = -0.97.", "cell": [[11.864, 12.041, 0.0], [-12.232, 12.041, 0.0], [0.0, 0.0, 24.0]], "r²SCAN_gap_on_these_k-points_eV": 5.86, "atoms": ["H 0.15 -1.95 0.15", "O 0.62 -1.12 0.00", "O -4.28 0.32 -0.36", "H -4.22 1.28 -0.50", "O 0.68 1.37 -0.55", "O -3.68 -2.16 -0.64", "O -2.69 -4.56 -0.69", "O -1.71 -0.21 -0.81", "Si -0.09 -0.03 -0.97", "O 3.04 3.17 -1.00", "Si -3.26 -0.65 -1.16", "Si -3.99 -3.67 -1.21", "Si 1.74 2.24 -1.49", "O -1.26 5.05 -1.60", "O 0.74 3.30 -2.20", "O 2.42 1.05 -2.39", "O 0.22 -0.27 -2.58", "O -1.36 -4.80 -2.70", "Si -0.22 4.47 -2.77", "O -3.43 -0.49 -2.79", "O -4.22 -3.36 -2.79", "Si 1.68 -0.12 -3.28", "O 2.29 -1.66 -3.39", "O 2.58 -4.38 -3.60", "Si -3.84 0.62 -3.90", "O -1.13 3.86 -3.97", "O -2.63 1.71 -3.98", "Si -1.08 -4.12 -4.14", "O 0.27 -3.23 -4.16", "Si 1.88 -3.02 -4.22", "O 4.42 0.78 -4.38", "Si -2.53 3.24 -4.48", "O -2.35 -3.16 -4.55", "O 1.80 0.52 -4.79", "Si 3.24 0.75 -5.52", "O 2.34 -2.79 -5.77"]}, "run_times": ["r²SCAN relaxation in VASP, 2 runs (190 atoms): 3,736 to 6,048 s each on 32 vCPUs (Intel Xeon).", "single points of a free atom or molecule in VASP, in several spin states (r²SCAN) (1 atoms): 30 s on 16 vCPUs (AMD EPYC).", "a leg of a r²SCAN trajectory in VASP, 3 runs (191 atoms): 5,247 to 7,405 s each on 32 vCPUs (AMD EPYC).", "single points in VASP (r²SCAN, r²SCAN+rVV10, PBEsol, RPBE), 2 runs (190 to 191 atoms): 674 to 1,197 s each on 32 vCPUs (AMD EPYC).", "single points of a free atom or molecule in VASP, in several spin states (r²SCAN, r²SCAN+rVV10, PBEsol, RPBE) (1 atoms): 65 s on 16 vCPUs (AMD EPYC).", "r²SCAN single point in VASP, with Bader's charges by critic2 (190 atoms): 335 s on 32 vCPUs (AMD EPYC).", "single points in VASP, with no result as it ran out of memory: 579 s on 32 vCPUs (Intel Xeon).", "single points in VASP (r²SCAN, HSE06) (191 atoms): 520 s on 60 vCPUs (Intel Xeon).", "single points in VASP (r²SCAN, HSE06) (190 atoms): 2,367 s on 32 vCPUs (AMD EPYC).", "single points of a free atom or molecule in VASP, in several spin states (r²SCAN, HSE06) (1 atoms): 119 s on 16 vCPUs (AMD EPYC)."]}